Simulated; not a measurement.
{"formula": "SrMgAuGe2", "space_group": "I-4m2", "property": "plasma frequency and Fermi velocity", "method": {"name": "r²SCAN", "program": "The DFT code and BoltzTraP2 26.3.1", "known_error": "In our tests on 28 metals, its plasma frequencies missed the measured ones by 13% in the median and were mostly too high, most of all in the magnets Fe and FeSn, at 1.7 and 2.6 times the measured."}, "notes": ["BoltzTraP2 interpolated the bands from 180 irreducible k-points. The sums over the Fermi surface are at 300 K, without spin–orbit coupling. The plasma frequency is Drude's, unscreened. All electrons are taken to have one mean free path λ, which isn't calculated. Correlations that make electrons heavier are left out."], "structure": {"cell": {"a": 4.389, "c": 11.261}, "sites": [["Sr", "2a", 0, 0, 0], ["Mg", "2c", 0, 0.5, 0.25], ["Au", "2d", 0, 0.5, 0.75], ["Ge", "4e", 0, 0, 0.3893]], "relaxed_in": "r²SCAN", "starting_structure": "a guess, made by putting other elements into a known structure and scaling its cell"}, "values": {"plasma_frequency_eV": 4.55, "rms_fermi_velocity_1e5_m_per_s": 8.91, "resistivity_times_mean_free_path_1e-16_ohm_m2": 21.6, "lowest_plasma_frequency_eV": 4.54, "highest_plasma_frequency_eV": 4.56, "resistivity_times_mean_free_path_along_best_axis_1e-16_ohm_m2": 21.4, "resistivity_times_mean_free_path_along_worst_axis_1e-16_ohm_m2": 21.7}, "ground_state": {"method": "r²SCAN", "program": "dft", "energy_above_hull_meV_per_atom": 18, "magnetic_order": "none"}, "notes_on_the_results": {"notes": ["The plasma frequency is 4.54 eV in the ab plane and 4.56 along c, with a root mean square of 4.55. On their own k-mesh, these sums have 0.22 states per eV and atom at the Fermi level.", "The resistivity times λ is 21.7 × 10⁻¹⁶ Ω m² in the ab plane and 21.4 along c, with a harmonic mean of 21.6."]}, "run_times": {"this_property": ["r²SCAN single point with band energies, 3 runs (5 atoms, 400 k-points): from 15 s (bands at 87 k-points) to 41 s (bands at 320 k-points) on 4 vCPUs (AMD EPYC), summing to 77 s.", "BoltzTraP2, band interpolation and Boltzmann transport, 2 runs (5 atoms, 2 bands): 9 s (87 irreducible k-points) and 10 s (180 irreducible k-points) on 4 vCPUs (AMD EPYC).", "Together these used 6.4 vCPU-minutes."]}}